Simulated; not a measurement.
{"series": "Adsorption of ammonia and the primary amines, RNH2, on Mo(110), with half a layer of O in threefold hollows (2×1)", "what_changes": "the group R", "about": "These values are gathered from the members' own records, and the series may have further members that aren't given here. A pair of members is compared in the methods that have both. The methods disagree on it if two put it in opposite orders, each by more than any stated margin, and it's otherwise too close to tell if one is within that margin. Signs are counted likewise. A percentage is null where the mean size is within the margin. Agreement between methods doesn't show that they're right.", "quantities": [{"quantity": "adsorption energy, in eV", "methods_and_checks": ["Plane-wave PAW DFT, with one adsorbate in a periodic slab's cell. A learned potential proposed the poses, r²SCAN+rVV10 relaxed the best, and the other functionals took its lowest structure, which they relaxed again on metals and left as it was elsewhere, so another form may be lower in them. Each value is for the lowest structure found in which the adsorbate stays whole, counted from the clean slab and the free adsorbate, and is negative for binding. A member that reacted in every start, or in effect in its lowest structure, is missing. Reactions weren't searched for and no barrier was calculated, so a member with no remark on a lower product may be only metastable too. Members can also differ in their cell, as each one's coverage shows, and unlike surfaces in their slab's thickness and in how fully they're ended."], "members": [{"member": "NH3", "note": "0.9 per nm²; N bonded to the surface's Mo at 2.30 Å; its class is unchecked against measurements", "r²SCAN+rVV10": -1.19, "rev-vdW-DF2": -1.1, "vdW-DF2": -0.89, "RPBE": -0.57}, {"member": "BuNH2", "note": "0.9 per nm²; N bonded to the surface's Mo at 2.34 Å; its class is unchecked against measurements", "r²SCAN+rVV10": -1.6, "rev-vdW-DF2": -1.46, "vdW-DF2": -1.2}, {"member": "aniline", "note": "0.9 per nm²; N bonded to the surface's Mo at 2.40 Å; its class is unchecked against measurements", "r²SCAN+rVV10": -1.38, "rev-vdW-DF2": -1.22, "vdW-DF2": -1.03}], "agreement": {"margin": 0.05, "all methods": {"on_each_member's_sign": {"agree": 3, "disagree": 0}, "on_each_pair's_order": {"agree": 3, "disagree": 0}}, "rev-vdW-DF2 against r²SCAN+rVV10": {"on_each_member's_sign": {"agree": 3, "disagree": 0}, "on_each_pair's_order": {"agree": 3, "disagree": 0}, "mean_difference": 0.13, "mean_absolute_difference_as_percent_of_the_mean_size": 9.4, "mean_absolute_difference_in_changes_between_members_as_percent_of_their_mean_size": 17.1}, "vdW-DF2 against r²SCAN+rVV10": {"on_each_member's_sign": {"agree": 3, "disagree": 0}, "on_each_pair's_order": {"agree": 3, "disagree": 0}, "mean_difference": 0.35, "mean_absolute_difference_as_percent_of_the_mean_size": 25.2, "mean_absolute_difference_in_changes_between_members_as_percent_of_their_mean_size": 24.4}}}]}